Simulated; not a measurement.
{"step": "CH3CHNCH3* → CH3CNCH3* + H*", "face": "RuAl(100)", "method": "r²SCAN+rVV10 single points in two plane-wave PAW programs, our DFT code and VASP 6.6.1 (at 600 eV, mostly on its GW or hard potentials, with real-space projectors and from a rough start in RPBE), on a saddle and the minima on its two sides, as rev-vdW-DF2 made them from a learned potential's path. They share the slab of 84 atoms, the k-mesh and the smearing. Both values are without spin, so that they can be compared. rev-vdW-DF2 found no moment at the saddle, though r²SCAN may have a lower, magnetic state. The minima needn't be the lowest states of the reactants and products, and a star marks what is adsorbed. This tests the programs, and says nothing of the functional's own error.", "bonded": {"before": "C to 1 Al; N to 1 Al", "top": "C to 1 Al; H to 1 Al; N to 1 Al", "after": "C to 1 Al; H to 1 Al; N to 1 Al"}, "top_above_the_minimum_before_it_eV": {"our DFT code": 0.457, "VASP": 0.449, "difference": "0.008 eV, 1.8% of their mean size"}, "top_above_the_minimum_after_it_eV": {"our DFT code": 0.457, "VASP": 0.457, "difference": "0.000 eV, 0.0% of their mean size"}, "run_times": ["r²SCAN+rVV10 single point on a slab in our DFT code, with a search for lower electronic states, 3 runs (95 atoms): 139 to 265 s each on 16 vCPUs (AMD EPYC, Intel Xeon)."]}